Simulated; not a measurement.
{"formula": "ZrGeF6", "space_group": "Cmme", "property": "Bader charges", "method": {"name": "r²SCAN+rVV10, with Bader's analysis of the density", "program": "our DFT code", "known_error": "In our tests on over 100 crystals, our DFT code's and VASP's mean charges of an element differed by 0.01 e in the median, and by about 0.3 e at most, in perchlorates, where our DFT code's match a calculation with all the electrons."}, "notes": ["A Bader charge is not an oxidation state: in a salt it's usually smaller, and in an alloy it also counts how the atoms share the space.", "Our own script averages the atoms' charges, and gives any maximum of the density on a bond between two like atoms of a non-metal or metalloid to those atoms.", "The remaining notes are on the crystal's structure and ground state.", "The gap of a halide in r²SCAN+rVV10 is typically 25 to 35% too narrow, by our tests."], "caution": "The crystal's structure or ground state is in some doubt; see the notes after the results.", "structure": {"cell": {"a": 7.236, "b": 11.092, "c": 5.272}, "sites": [["Zr", "4a", 0.25, 0, 0], ["Ge", "4g", 0, 0.25, 0.4365], ["F", "8m", 0, 0.0664, 0.8252], ["F", "16o", 0.1766, 0.1358, 0.2495]], "relaxed_in": "r²SCAN+rVV10", "starting_structure": "a guess, made by putting other elements into another crystal's structure, and relaxing or resizing it with learned potentials"}, "values": {"mean_charges_e": {"Zr": 2.91, "Ge": 1.61, "F": -0.75}, "mean_basin_volumes_Å3": {"Zr": 9.3, "Ge": 15.6, "F": 13.4}}, "ground_state": {"method": "r²SCAN+rVV10", "program": "our DFT code", "energy_above_hull_meV_per_atom": 43, "magnetic_order": "none"}, "notes_on_the_results": {"notes": ["The remaining notes are on the crystal's structure and ground state.", "Another structure of this formula, one built by analogy with a form of ZrSnF₆, in space group P2/c, lies 25 meV per atom below the crystal."]}, "run_times": {"this_property": ["Our DFT code, r²SCAN+rVV10 single point with Bader charges (16 atoms, 192 k-points): 26 s on 4 vCPUs (AMD EPYC)."]}}